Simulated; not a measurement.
{"formula": "La3Rh4Si4", "space_group": "I-43m", "property": "plasma frequency and Fermi velocity", "method": {"name": "r²SCAN", "program": "The DFT code and BoltzTraP2 26.3.1", "known_error": "In our tests on 28 metals, its plasma frequencies missed the measured ones by 13% in the median and were mostly too high, most of all in the magnets Fe and FeSn, at 1.7 and 2.6 times the measured."}, "notes": ["BoltzTraP2 interpolated the bands from 624 irreducible k-points. The sums over the Fermi surface are at 300 K, without spin–orbit coupling. The plasma frequency is Drude's, unscreened. All electrons are taken to have one mean free path λ, which isn't calculated. Correlations that make electrons heavier are left out."], "caution": "The crystal's structure or ground state is in some doubt; see the notes after the results.", "structure": {"cell": {"a": 7.556}, "sites": [["La", "6b", 0, 0.5, 0.5], ["Rh", "8c", 0.1378, 0.1378, 0.1378], ["Si", "8c", 0.3155, 0.3155, 0.3155]], "relaxed_in": "r²SCAN", "starting_structure": "a guess, made by putting other elements into a known structure and scaling its cell"}, "values": {"plasma_frequency_eV": 2.11, "rms_fermi_velocity_1e5_m_per_s": 1.96, "resistivity_times_mean_free_path_1e-16_ohm_m2": 23.7}, "ground_state": {"method": "r²SCAN", "program": "dft", "energy_above_hull_meV_per_atom": 97, "magnetic_order": "none"}, "notes_on_the_results": {"notes": ["On their own k-mesh, these sums have 0.88 states per eV and atom at the Fermi level.", "The remaining notes are on the crystal's structure and ground state.", "Another structure of this formula, one built by analogy with a form of Ce₃Rh₄Si₄, in space group Immm, lies 85 meV per atom below the crystal."]}, "run_times": {"this_property": ["r²SCAN single point with band energies, 2 runs (11 atoms, 6×6×6 k-mesh): 19 s (bands at 20 k-points) and 33 s (bands at 47 k-points) on 4 vCPUs (Intel Xeon).", "r²SCAN single point with band energies, 7 runs (11 atoms, 6×6×6 k-mesh): from 19 s (bands at 320 k-points) to 36 s (bands at 624 k-points) on 16 vCPUs, summing to 2.6 min.", "BoltzTraP2, band interpolation and Boltzmann transport, 5 runs (11 atoms, 4 bands): from 3 s (20 irreducible k-points) to 12 s (624 irreducible k-points) on 4 vCPUs (Intel Xeon), summing to 24 s.", "Together these used 47 vCPU-minutes."]}}